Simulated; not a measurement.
{"formula": "Cs2NaCmI6", "space_group": "Fm-3m", "property": "magnetic ground state among collinear orders", "method": {"name": "r²SCAN+rVV10", "program": "dft", "known_error": "On compounds of Ce, Yb and the actinides in our tests, it told rightly whether a magnet has a net moment or is an antiferromagnet in 29 of 41, and gave moments to 30 of 43 that have no magnetic order."}, "notes": ["The moments are spins alone, and a site's is that within a sphere whose radius is about 0.4 of its atom's shortest bond.", "The values with spin–orbit coupling rest on a further run, with no atom moved and the spins started along c. All the others leave it out.", "Nearly all the compounds of Cm from which the hull is built are copies of like elements' compounds, so a missing competing phase is likelier than usual.", "The gap of a halide in r²SCAN+rVV10 is typically 25 to 35% too narrow, by our tests.", "With spin–orbit coupling a gap in r²SCAN+rVV10 is usually too narrow, so it needn't be nearer the real one than the gap without."], "caution": "Some of these results are doubtful; see the notes after them.", "values": {"magnetic_order": "ferromagnetic", "kind_of_order_is_decided_in_this_method": false, "net_moment_μB_per_formula_unit": 7.0, "magnetisation_T": 0.18, "site_moments_μB": {"Cm": 6.8}, "with_spin_orbit": {"sizes_of_spin_moments_μB": {"Cm": 6.64}, "net_spin_moment_μB_per_formula_unit": 6.84}, "without_it_on_the_same_k_points": {"sizes_of_spin_moments_μB": {"Cm": 6.8}, "net_spin_moment_μB_per_formula_unit": 7.0}, "list_of_orders": [{"order": "spins opposed in 2/3 of the Cm–Cm pairs at 8.63 Å", "energy_meV_per_magnetic_atom": -0.3}, {"order": "spins opposed in half of the Cm–Cm pairs at 8.63 Å", "energy_meV_per_magnetic_atom": -0.2}, {"order": "parallel spins", "energy_meV_per_magnetic_atom": 0}]}, "structure": {"cell": {"a": 12.202}, "sites": [["Cs", "8c", 0.25, 0.25, 0.25], ["Na", "4a", 0, 0, 0], ["Cm", "4b", 0.5, 0.5, 0.5], ["I", "24e", 0.2507, 0, 0]], "relaxed_in": "r²SCAN+rVV10", "starting_structure": "a guess, made by putting other elements into another crystal's structure, with its cell estimated from like compounds, by learned potentials and a fit to DFT's volumes"}, "ground_state": {"method": "r²SCAN+rVV10", "program": "dft", "energy_above_hull_meV_per_atom": 14}, "notes_on_the_results": {"notes": ["By their coarse meshes of k-points, the list's energies can be several meV off.", "The magnetic order is undecided, since the lowest states are too close to rank with confidence. One of them has opposed spins and no net moment, and the values are for another. The spins lie 8.6 Å or more apart and hardly couple, so they would be paramagnetic at all but the lowest temperatures.", "No state is clearly lower than this one, of those found from three collinear starts. The list's distances and energies, per Cm, are from rougher runs with fewer k-points, on the structure relaxed from parallel spins. With the full k-points, and relaxed only where that promised a gain, the best other state lies 0.2 meV per Cm lower. That is so slight that parallel spins are shown by convention."]}}